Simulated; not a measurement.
{"formula": "NiTiS2", "space_group": "Pnma", "property": "magnetic ground state among collinear orders", "method": {"name": "r²SCAN", "program": "dft", "known_error": "On metals of V to Ni other than oxides and halides in our tests, it told rightly whether a magnet has a net moment or is an antiferromagnet in 82 of 96, made strong magnets' net moments 14% too large on average, and gave moments to 13 of 22 that have no magnetic order. Its competing phases and elements may have used any of our builds. Put on one zero, their energies agreed within 0.13 meV per atom in nine of ten, but about one magnetic run in fifty ended in another state."}, "caution": "Some of these results are doubtful; see the notes after them.", "structure": {"cell": {"a": 12.103, "b": 3.533, "c": 5.719}, "sites": [["Ni", "4c", 0.0437, 0.25, 0.144], ["Ti", "4c", 0.3796, 0.25, 0.9768], ["S", "4c", 0.0521, 0.25, 0.7477], ["S", "4c", 0.2137, 0.25, 0.2655]], "relaxed_in": "r²SCAN", "starting_structure": "a guess, made by putting other elements into another crystal's structure, and relaxing or resizing it with learned potentials"}, "values": {"magnetic_order": "none", "kind_of_order_is_decided_in_this_method": true, "net_moment_μB_per_formula_unit": 0.0}, "ground_state": {"method": "r²SCAN", "program": "dft", "energy_above_hull_meV_per_atom": 0}, "notes_on_the_results": {"notes": ["No lower state came from starting with parallel or opposed spins.", "The ground state's bands, in r²SCAN, touch or overlap only slightly, and that functional can close a real gap."]}}